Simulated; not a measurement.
{"series": "Paramagnetic pairs with C on a site of O in monoclinic ZrO₂, at the charge +2", "what_changes": "its partner (a small v is a vacancy)", "about": "These values are gathered from the members' own records, and the series may have further members that aren't given here. A pair of members is compared in the methods that have both. The methods disagree on it if two put it in opposite orders, each by more than any stated margin, and it's otherwise too close to tell if one is within that margin. Signs are counted likewise. A percentage is null where the mean size is within the margin. Agreement between methods doesn't show that they're right.", "quantities": [{"quantity": "the principal hyperfine coupling of ¹⁷O, for the shell and along the axis where it's largest in HSE06, in MHz", "methods_and_checks": ["These are calculated by DFT in VASP, in HSE06, a dielectric-dependent PBE0, r²SCAN and PBEsol, all at HSE06's static structure, with no spin–orbit coupling. Even in the hybrids, a small isotropic part can be off by tens of per cent or more for that reason, as each record's tests on radicals show. Each cell has one k-point. For the same spin density a coupling goes as 1/S. Against measured couplings, HSE06's median error in size was 7% for nuclei other than transition-metal guests' own, which passed our check, and 39% for those, which missed it: d³ and d⁵ ions were too small, and the d⁷ and d⁸ ions of Co, Ni and Cu too large."], "members": [{"member": "Al_Zr, S = 1/2", "note": "on site 2 of O's 2 kinds (3 Zr at a mean 2.09 Å in the crystal); a small coupling of Zr is rough", "HSE06": -47.6, "DD-PBE0": -46.4, "r²SCAN": -54.1, "PBEsol": -38.4}, {"member": "Ga_Zr, S = 1/2", "note": "on site 2 of O's 2 kinds (3 Zr at a mean 2.09 Å in the crystal); a small coupling of Zr is rough", "HSE06": -49.5, "DD-PBE0": -48.4, "r²SCAN": -57.5, "PBEsol": -41.6}, {"member": "N_O, S = 1/2", "note": "on site 2 of O's 2 kinds (3 Zr at a mean 2.09 Å in the crystal) and site 2 of O's 2 kinds (3 Zr at a mean 2.09 Å in the crystal); a small coupling of Zr is rough; the PAW file's error in its metal's a is large", "HSE06": -16.4, "DD-PBE0": -16.3, "r²SCAN": -18.4, "PBEsol": -15.3}, {"member": "Y_Zr, S = 1/2", "note": "on site 2 of O's 2 kinds (3 Zr at a mean 2.09 Å in the crystal); a small coupling of Zr is rough", "HSE06": -55.4, "DD-PBE0": -53.9, "r²SCAN": -62.0, "PBEsol": -45.7}], "agreement": {"margin": 1.0, "all methods": {"on_each_member's_sign": {"agree": 4, "disagree": 0}, "on_each_pair's_order": {"agree": 6, "disagree": 0}}, "DD-PBE0 against HSE06": {"on_each_member's_sign": {"agree": 4, "disagree": 0}, "on_each_pair's_order": {"agree": 6, "disagree": 0}, "mean_difference": 0.975, "mean_absolute_difference_as_percent_of_the_mean_size": 2.3, "mean_absolute_difference_in_changes_between_members_as_percent_of_their_mean_size": 3.6}, "r²SCAN against HSE06": {"on_each_member's_sign": {"agree": 4, "disagree": 0}, "on_each_pair's_order": {"agree": 6, "disagree": 0}, "mean_difference": -5.78, "mean_absolute_difference_as_percent_of_the_mean_size": 13.7, "mean_absolute_difference_in_changes_between_members_as_percent_of_their_mean_size": 15.2}, "PBEsol against HSE06": {"on_each_member's_sign": {"agree": 4, "disagree": 0}, "on_each_pair's_order": {"agree": 6, "disagree": 0}, "mean_difference": 6.97, "mean_absolute_difference_as_percent_of_the_mean_size": 16.5, "mean_absolute_difference_in_changes_between_members_as_percent_of_their_mean_size": 22.8}}}, {"quantity": "the principal hyperfine coupling of ⁹¹Zr, for the shell and along the axis where it's largest in HSE06, in MHz", "methods_and_checks": ["These are calculated by DFT in VASP, in HSE06, a dielectric-dependent PBE0, r²SCAN and PBEsol, all at HSE06's static structure, with no spin–orbit coupling. Even in the hybrids, a small isotropic part can be off by tens of per cent or more for that reason, as each record's tests on radicals show. Each cell has one k-point. For the same spin density a coupling goes as 1/S. Against measured couplings, HSE06's median error in size was 7% for nuclei other than transition-metal guests' own, which passed our check, and 39% for those, which missed it: d³ and d⁵ ions were too small, and the d⁷ and d⁸ ions of Co, Ni and Cu too large."], "members": [{"member": "Al_Zr, S = 1/2", "note": "on site 2 of O's 2 kinds (3 Zr at a mean 2.09 Å in the crystal); a small coupling of Zr is rough", "HSE06": -28.0, "DD-PBE0": -27.6, "r²SCAN": -25.6, "PBEsol": -29.1}, {"member": "Ga_Zr, S = 1/2", "note": "on site 2 of O's 2 kinds (3 Zr at a mean 2.09 Å in the crystal); a small coupling of Zr is rough", "HSE06": -16.8, "DD-PBE0": -16.1, "r²SCAN": -17.8}, {"member": "N_O, S = 1/2", "note": "on site 2 of O's 2 kinds (3 Zr at a mean 2.09 Å in the crystal) and site 2 of O's 2 kinds (3 Zr at a mean 2.09 Å in the crystal); a small coupling of Zr is rough; the PAW file's error in its metal's a is large", "HSE06": 50.4, "DD-PBE0": 54.4, "r²SCAN": 39.6, "PBEsol": 43.1}, {"member": "Y_Zr, S = 1/2", "note": "on site 2 of O's 2 kinds (3 Zr at a mean 2.09 Å in the crystal); a small coupling of Zr is rough", "HSE06": -56.8, "DD-PBE0": -55.9, "r²SCAN": -49.7, "PBEsol": -53.2}]}]}